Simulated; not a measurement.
{"formula": "Ba2GdCu5S6", "space_group": "C2/m", "property": "magnetic ground state among collinear orders", "method": {"name": "r²SCAN", "program": "dft", "known_error": "On compounds whose moments are Gd's in our tests, it told rightly whether a magnet has a net moment or is an antiferromagnet in 74 of 88, and gave a net moment to 14 of the 68 antiferromagnets. Its competing phases and elements may have used any of our builds. Put on one zero, their energies agreed within 0.13 meV per atom in nine of ten, but about one magnetic run in fifty ended in another state."}, "notes": ["The moments are spins alone, and a site's is that within a sphere whose radius is about 0.4 of its atom's shortest bond.", "The gap in r²SCAN is typically 20 to 30% too narrow, by our tests."], "caution": "Some of these results are doubtful; see the notes after them.", "structure": {"cell": {"a": 13.79, "b": 4.035, "c": 10.208, "beta": 91.79}, "sites": [["Ba", "4i", 0.2604, 0, 0.7701], ["Gd", "2a", 0, 0, 0], ["Cu", "2d", 0, 0.5, 0.5], ["Cu", "4i", 0.1135, 0, 0.4725], ["Cu", "4i", 0.4691, 0, 0.2489], ["S", "4i", 0.0626, 0, 0.2576], ["S", "4i", 0.3498, 0, 0.4272], ["S", "4i", 0.3694, 0, 0.0601]], "relaxed_in": "r²SCAN", "starting_structure": "a guess, made by putting other elements into another crystal's structure, and relaxing or resizing it with learned potentials"}, "values": {"magnetic_order": "antiferromagnetic", "kind_of_order_is_decided_in_this_method": true, "net_moment_μB_per_formula_unit": 0.0, "site_moments_μB": {"Gd": [6.95, -6.95]}, "list_of_orders": [{"order": "the ground state's order (spins opposed in all of the Gd–Gd pairs at 4.04 Å, half at 7.18 Å and all at 10.21 Å)", "energy_meV_per_magnetic_atom": -0.7}, {"order": "spins opposed in all of the Gd–Gd pairs at 4.04 Å, half at 7.18 Å and none at 10.21 Å", "energy_meV_per_magnetic_atom": -0.7}, {"order": "spins opposed in none of the Gd–Gd pairs at 4.04 Å, all at 7.18 Å and all at 10.21 Å", "energy_meV_per_magnetic_atom": 0.0}, {"order": "spins opposed in none of the Gd–Gd pairs at 4.04 Å, none at 7.18 Å and all at 10.21 Å", "energy_meV_per_magnetic_atom": 0.0}, {"order": "parallel spins", "energy_meV_per_magnetic_atom": 0}]}, "ground_state": {"method": "r²SCAN", "program": "dft", "energy_above_hull_meV_per_atom": 3}, "notes_on_the_results": {"notes": ["By their coarse meshes of k-points, the list's energies can be several meV off.", "The lowest orders that were compared lie within 1 meV per magnetic atom of each other, so in this method the crystal would order only below about 10 K, if at all, unless other pairs of spins couple more strongly.", "Spins are opposed in all of the Gd–Gd pairs at 4.04 Å. The spins form alternating (1 1 −1) layers, 3.6 Å apart.", "This is the lowest state found from six collinear starts. The list's distances and energies, per Gd, are from rougher runs with fewer k-points, on the structure relaxed from parallel spins. With the full k-points, and relaxed only where that promised a gain, this state lies 0.6 meV per Gd below parallel spins. Relaxing this order promised next to no gain, so its structure is the one to which the parallel start relaxed. The list leaves out further states, from 0.0 up."]}}